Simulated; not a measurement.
{"property": "nucleation of a metal on a surface: a small cluster, flat against heaped", "metal": "Mo", "atoms": 2, "substrate": "α-cristobalite SiO₂(101) with 4.9 single silanols per nm²", "series": ["Mo clusters on α-cristobalite SiO₂(101) with 4.9 single silanols per nm², by the number of atoms", "Clusters of 2 atoms on α-cristobalite SiO₂(101) with 4.9 single silanols per nm², by the metal", "Clusters of 2 Mo atoms, by the substrate"], "slab": "The slab was cut from the bulk crystal, with two sheets of tetrahedra. Its lowest layers are held at the bulk's places, and their cut bonds are capped with H. Its top was annealed with the learned potential PET-MAD-S 1.6, and r²SCAN+rVV10 then chose among several forms. Its cell has 112 atoms.", "method": "Plane-wave PAW DFT, with a dipole correction, a 2×2 k-mesh and 0.03 eV of Gaussian smearing, from which the energies are extrapolated to none. r²SCAN+rVV10 (cutoff 570 eV) chose the structures. PBEsol (510 eV) and rev-vdW-DF2 (510 eV) relaxed those again wherever they give a value, with no wider search. All are on r²SCAN+rVV10's lattice. HSE06+D3(BJ) (510 eV) gives single points on r²SCAN+rVV10's structures. In the DFT code each final energy had a search for lower electronic states with collinear spins, which doesn't try every magnetic order. There is no spin–orbit, zero-point or thermal term, and no vibrations were calculated. The free atom is in each method's lowest state, which needn't be the real atom's.", "search": "The learned potentials PET-MAD-S v1.6.0 and PET-OMat-S v1.0.0 (with D3) and a third one relaxed 350 random, grown and altered starts, and any that split or came within 4.3 Å of its periodic image was dropped. r²SCAN+rVV10 at 450 eV on a 1×1 k-mesh shifted off Γ began to relax 17 of their low structures, and went on with 9, of which 4 had the full settings. A potential also chose some of the relaxations' steps, but every structure here ends on DFT's own forces (at most 0.06 eV/Å, or 0.08 in the other relaxed methods).", "definitions": "A cluster is heaped if an atom sits on top of others, or stands over 1.2 Å above one and clearly further from the slab, so an upright one counts. Any other is called flat, and can be tilted, puckered or even three-dimensional. Either may be a saddle. One under which a bond of the slab has parted counts apart, as reacted. Reactions, alloying and defects weren't searched for. But for their difference, the energies are of the lower of flat and heaped, and a positive binding is a gain.", "known_errors": "This method missed our own marks against measurements. In r²SCAN+rVV10, dimers' binding on metals had a median error of 47% (0.09 eV; always guessing the measured median gives 34%), too strong in 6 of 14, with the right sign in 10 of 11 changes over 0.1 eV. Lone atoms' binding, nearly all on metals, had a median error of 26% (0.53 eV; always guessing the measured median gives 15%), too strong in 21 of 26, with the right sign in 48 of 62 changes over 0.1 eV. Whether the flat cluster of six is the lower gave the observed wetting in 50 of 59 pairs, and wrongly said 'wets' in 9 and 'does not wet' in 0, while guessing that metals alone are wetted gets 50. No nitride, silica or passivated face was among these. A search of twice the effort from another seed, on 25 random pairs of this sort, ended over 0.1 eV lower for 8 of 129 structures and as much higher for 1 (by at most 1.2 eV, or 11% of that one's binding against free atoms). It found 6 forms that the first hadn't, and missed 3. With a denser mesh (and a metal one layer thicker) or a wider sheet, the binding per atom of 12 clusters of four against free atoms moved by at most 0.09 eV (2%). Heaped less flat moved by at most 0.11 eV (10% of its mean size), but for one case whose new search missed the lowest heap, by 2.0 eV.", "doubts": ["Some of these results are doubtful; see the notes after them."], "energies_eV": {"heaped less flat, for the whole cluster (positive if flat is lower)": {"r²SCAN+rVV10": -0.2, "PBEsol": -0.23, "rev-vdW-DF2": -0.17, "HSE06+D3(BJ)": -0.24}, "binding per atom, against lone adatoms": {"r²SCAN+rVV10": 1.42, "PBEsol": 2.51, "rev-vdW-DF2": 2.34, "HSE06+D3(BJ)": 1.28}, "binding of the last atom, against a lone adatom": {"r²SCAN+rVV10": 2.84, "PBEsol": 5.01, "rev-vdW-DF2": 4.69, "HSE06+D3(BJ)": 2.57}, "energy per atom over the bulk metal": {"r²SCAN+rVV10": 4.19, "PBEsol": 4.31, "rev-vdW-DF2": 4.07}, "binding per atom, against free atoms": {"r²SCAN+rVV10": 1.8, "PBEsol": 2.81, "rev-vdW-DF2": 2.69, "HSE06+D3(BJ)": 1.75}}, "agreement_on_the_sign": {"heaped less flat, for the whole cluster (positive if flat is lower)": "all 4 methods agree", "binding per atom, against lone adatoms": "all 4 methods agree"}, "reacted_over_the_lowest_intact_in_r²SCAN+rVV10_eV": -1.85, "structures_in_r²SCAN+rVV10": {"surface_cell_ang": [[12.86, 0.0], [-2.05, 12.69]], "flat": {"shape": "a line", "raised_atoms": 0, "distances_between_neighbours_ang": [2.0], "each_atom's_nearest_in_the_slab_ang": ["O 2.44", "O 2.40, H 2.63"], "heights_over_the_clean_slab's_highest_atom_but_H_ang": [1.47, 1.84], "largest_move_of_a_slab_atom_but_H_ang": 0.41, "bader_charge_e": 0.17, "atoms'_Hirshfeld_moments_muB": [2.3, -2.2], "moment_of_the_cell_muB": 0.0, "highest_filled_and_lowest_empty_level_on_the_mesh_from_the_vacuum_eV": [-3.99, -2.17], "binding_within_the_cluster_lifted_off_and_frozen_eV": 2.59, "binding_of_that_frozen_cluster_to_the_slab_eV": 0.81, "distance_to_its_periodic_image_ang": 10.9, "atoms_from_its_middle_ang": ["Mo -0.23 0.96 -0.19", "Mo 0.23 -0.96 0.19"], "nearest_slab_atoms_ang": ["O 1.43 -1.98 -1.63", "O -2.22 1.45 -1.51", "H -1.70 -1.75 -1.42", "H -2.77 0.66 -1.41", "H 1.43 -2.95 -1.69"]}, "heaped": {"shape": "a line", "raised_atoms": 1, "distances_between_neighbours_ang": [2.01], "each_atom's_nearest_in_the_slab_ang": ["H 2.70", "O 2.42, H 2.47, O 2.47"], "heights_over_the_clean_slab's_highest_atom_but_H_ang": [2.41, 0.63], "largest_move_of_a_slab_atom_but_H_ang": 0.28, "bader_charge_e": 0.21, "atoms'_Hirshfeld_moments_muB": [2.3, -2.0], "moment_of_the_cell_muB": 0.0, "highest_filled_and_lowest_empty_level_on_the_mesh_from_the_vacuum_eV": [-3.96, -1.92], "binding_within_the_cluster_lifted_off_and_frozen_eV": 2.59, "binding_of_that_frozen_cluster_to_the_slab_eV": 1.01, "distance_to_its_periodic_image_ang": 12.1, "atoms_from_its_middle_ang": ["Mo -0.47 -0.02 0.89", "Mo 0.47 0.02 -0.89"], "nearest_slab_atoms_ang": ["O 2.12 -1.50 -1.79", "H -1.53 1.46 -1.10", "O 1.82 2.00 -1.49", "H 1.75 2.51 -0.67", "O -1.04 -0.24 -3.29", "H 3.04 -1.43 -1.47", "O -1.87 1.95 -1.92"]}, "reacted": {"shape": "a line", "distances_between_neighbours_ang": [2.05], "each_atom's_nearest_in_the_slab_ang": ["H 1.95, O 2.04", "H 1.87, O 2.25"], "heights_over_the_clean_slab's_highest_atom_but_H_ang": [1.18, 1.7], "slab_bonds_parted": {"H–O": 1}, "largest_move_of_a_slab_atom_but_H_ang": 0.33, "bader_charge_e": 1.25, "atoms'_Hirshfeld_moments_muB": [-1.9, 2.0], "moment_of_the_cell_muB": 0.0, "highest_filled_and_lowest_empty_level_on_the_mesh_from_the_vacuum_eV": [-4.13, -2.0], "distance_to_its_periodic_image_ang": 10.9, "atoms_from_its_middle_ang": ["Mo -0.99 0.07 -0.26", "Mo 0.99 -0.07 0.26"], "nearest_slab_atoms_ang": ["H -0.22 0.89 1.33", "O -1.65 -1.08 -1.82", "O 2.13 -1.08 -1.40", "O -1.85 2.21 -1.36", "H 1.99 -2.04 -1.45", "H -2.81 2.15 -1.25", "Si 2.25 -0.31 -2.87"]}}, "states_in_HSE06+D3(BJ)": {"flat": {"moment_of_the_cell_muB": 0.0, "highest_filled_and_lowest_empty_level_on_the_mesh_from_the_vacuum_eV": [-4.08, -1.98]}, "heaped": {"moment_of_the_cell_muB": 0.0, "highest_filled_and_lowest_empty_level_on_the_mesh_from_the_vacuum_eV": [-4.05, -1.71]}, "clean slab": {"band_edges_from_the_vacuum_on_a_2x2_mesh_through_Gamma_eV": [-9.17, -1.4]}, "D3's_part_of_heaped_less_flat_which_can_jump_with_coordination_eV": -0.05}, "lone_adatom": {"binding_against_the_free_atom_eV": {"r²SCAN+rVV10": 0.38, "PBEsol": 0.3, "rev-vdW-DF2": 0.34, "HSE06+D3(BJ)": 0.47}, "in_r²SCAN+rVV10": {"each_atom's_nearest_in_the_slab_ang": ["O 2.51, H 2.56, O 2.85"], "heights_over_the_clean_slab's_highest_atom_but_H_ang": [1.02], "largest_move_of_a_slab_atom_but_H_ang": 0.31, "bader_charge_e": 0.17, "atoms'_Hirshfeld_moments_muB": [5.4], "moment_of_the_cell_muB": 6.0, "highest_filled_and_lowest_empty_level_on_the_mesh_from_the_vacuum_eV": [-3.98, -1.86]}}, "free_atom's_unpaired_electrons": {"r²SCAN+rVV10": 6.0, "PBEsol": 6.0, "rev-vdW-DF2": 6.0, "HSE06+D3(BJ)": 6.0}, "bulk_metal_cohesive_energy_eV": {"r²SCAN+rVV10": 5.99, "PBEsol": 7.12, "rev-vdW-DF2": 6.76}, "clean_slab_in_r²SCAN+rVV10": {"band_edges_from_the_vacuum_on_a_2x2_mesh_through_Gamma_eV": [-8.31, -1.59]}, "notes_on_the_results": {"doubts": ["Under the flat cluster, a slab atom over 4.5 Å away moved by 1.4 Å, so its energy may include a change of the surface itself.", "With 1 and 2 Mo a reacted structure lies lower in r²SCAN+rVV10, so the intact ones that the energies use are only metastable.", "The program questioned the state or energy of the lone adatom in HSE06+D3(BJ) (dispersion_reference_change)."]}, "run_times": ["relaxations with a learned potential, and not DFT, 6 runs (113 to 114 atoms): 1 to 16 s each on one shared H100.", "search for a cluster's structures on the learned potential PET-MAD-S v1.6.0, 2 runs (113 to 114 atoms): 656 to 1,283 s each on 8 vCPUs (AMD EPYC).", "search for a cluster's structures on the learned potential PET-OMat-S v1.0.0, 2 runs (113 to 114 atoms): 462 to 1,008 s each on 8 vCPUs (AMD EPYC, Intel Xeon).", "r²SCAN+rVV10 points of a first look at a cluster, in the DFT code, 14 runs (113 to 114 atoms): 118 to 272 s each on 8 vCPUs (AMD EPYC).", "r²SCAN+rVV10 points of a first look at a cluster (first steps chosen on PET-MAD-S v1.6.0, corrected to them), in the DFT code, 9 runs (113 to 114 atoms): 140 to 262 s each on 8 vCPUs (AMD EPYC).", "r²SCAN+rVV10 points of a first look at a cluster (first steps chosen on PET-OMat-S v1.0.0, corrected to them), in the DFT code, 4 runs (113 to 114 atoms): 133 to 266 s each on 8 vCPUs (AMD EPYC).", "r²SCAN+rVV10 points that relax a cluster, in the DFT code, 12 runs (113 to 114 atoms): 112 to 531 s each on 8 vCPUs (AMD EPYC).", "r²SCAN+rVV10 points that relax a cluster (first steps chosen on PET-MAD-S v1.6.0, corrected to them), in the DFT code, 2 runs (113 to 114 atoms): 162 to 289 s each on 8 vCPUs (AMD EPYC).", "r²SCAN+rVV10 points that relax a cluster, with the search for lower states, in the DFT code, 5 runs (113 to 114 atoms): 175 to 247 s each on 16 vCPUs (AMD EPYC).", "r²SCAN+rVV10 points that relax a cluster, with the search for lower states (first steps chosen on PET-MAD-S v1.6.0, corrected to them), in the DFT code, 2 runs (113 to 114 atoms): 274 to 342 s each on 16 vCPUs (AMD EPYC).", "PBEsol points that relax a cluster, with the search for lower states, in the DFT code, 3 runs (113 to 114 atoms): 202 to 325 s each on 16 vCPUs (AMD EPYC).", "rev-vdW-DF2 points that relax a cluster, with the search for lower states, in the DFT code, 3 runs (113 to 114 atoms): 163 to 283 s each on 16 vCPUs (AMD EPYC).", "HSE06+D3(BJ) single point of a cluster on its slab, with the search for lower states, in the DFT code, 3 runs (113 to 114 atoms): 38 to 47 s each on one H200.", "r²SCAN+rVV10 single points of a cluster lifted off its slab, with the search for lower states, in the DFT code, 2 runs (2 atoms): 96 to 100 s each on 8 vCPUs (AMD EPYC, Intel Xeon).", "r²SCAN+rVV10 relaxation of a clean slab (112 atoms): 195 s on 16 vCPUs (AMD EPYC).", "test of whether clusters break a slab's bonds, on the learned potential PET-MAD-S v1.6.0 (116 atoms): 461 s on 4 vCPUs (AMD EPYC).", "test of whether clusters break a slab's bonds, on the learned potential PET-OMat-S v1.0.0 (116 atoms): 315 s on 4 vCPUs (AMD EPYC).", "drawing of a cluster's random starts, 14 runs (113 to 118 atoms): 1 to 3 s each on 4 vCPUs (AMD EPYC).", "PBEsol relaxation of a clean slab, 2 runs (112 atoms): 44 to 84 s each on 16 vCPUs (AMD EPYC).", "rev-vdW-DF2 relaxation of a clean slab, 2 runs (112 atoms): 49 to 113 s each on 16 vCPUs (AMD EPYC).", "r²SCAN+rVV10 single point of a clean slab, with the search for lower states, in the DFT code (112 atoms): 94 s on 16 vCPUs (AMD EPYC).", "r²SCAN+rVV10 states of a free atom in the DFT code (1 atoms): 34 s on 8 vCPUs (AMD EPYC).", "r²SCAN+rVV10 relaxation of a bulk metal in the DFT code (1 atoms): 11 s on 8 vCPUs (AMD EPYC).", "r²SCAN+rVV10 single point of a clean slab, for its band edges, in the DFT code (112 atoms): 8 s on one H200.", "PBEsol single point of a clean slab, with the search for lower states, in the DFT code (112 atoms): 57 s on 16 vCPUs (AMD EPYC).", "PBEsol states of a free atom in the DFT code (1 atoms): 13 s on 8 vCPUs (AMD EPYC).", "PBEsol relaxation of a bulk metal in the DFT code (1 atoms): 8 s on 8 vCPUs (AMD EPYC).", "rev-vdW-DF2 single point of a clean slab, with the search for lower states, in the DFT code (112 atoms): 94 s on 16 vCPUs (AMD EPYC).", "rev-vdW-DF2 states of a free atom in the DFT code (1 atoms): 24 s on 8 vCPUs (AMD EPYC).", "rev-vdW-DF2 relaxation of a bulk metal in the DFT code (1 atoms): 8 s on 8 vCPUs (AMD EPYC).", "HSE06+D3(BJ) single point of a clean slab, with the search for lower states, in the DFT code (112 atoms): 38 s on one H200.", "HSE06+D3(BJ) states of a free atom in the DFT code (1 atoms): 25 s on 8 vCPUs (AMD EPYC).", "HSE06+D3(BJ) single point of a clean slab, for its band edges, in the DFT code (112 atoms): 12 s on one H200."]}